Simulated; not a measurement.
{"series": "Adsorption of the fluorocarbons on α-cristobalite SiO₂(101) with 2.4 OSiMe₃ and 2.4 OH per nm²", "what_changes": "the carbon frame", "about": "These values are gathered from the members' own records, and the series may have further members that aren't given here. A pair of members is compared in the methods that have both. The methods disagree on it if two put it in opposite orders, each by more than any stated margin, and it's otherwise too close to tell if one is within that margin. Signs are counted likewise. A percentage is null where the mean size is within the margin. Agreement between methods doesn't show that they're right.", "quantities": [{"quantity": "adsorption energy, in eV", "methods_and_checks": ["Plane-wave PAW DFT, with one adsorbate in a periodic slab's cell. A learned potential proposed the poses, r²SCAN+rVV10 relaxed the best, and the other functionals took its lowest structure, which they relaxed again on metals and left as it was elsewhere, so another form may be lower in them. Each value is for the lowest structure found in which the adsorbate stays whole, counted from the clean slab and the free adsorbate, and is negative for binding. A member that reacted in every start, or in effect in its lowest structure, is missing. Reactions weren't searched for and no barrier was calculated, so a member with no remark on a lower product may be only metastable too. Members can also differ in their cell, as each one's coverage shows, and unlike surfaces in their slab's thickness and in how fully they're ended."], "members": [{"member": "CF4", "note": "0.6 per nm²; no bond to the surface, reaching below the outermost atoms; its class is unchecked against measurements", "r²SCAN+rVV10": -0.31, "rev-vdW-DF2": -0.2, "RPBE-D3": -0.11, "HSE06-D3": -0.17, "ωB97M-V": -0.29}, {"member": "C4F6", "note": "0.6 per nm²; no bond to the surface, reaching below the outermost atoms; the search also met a lower product of a reaction, at -1.52 eV in r²SCAN+rVV10; its class is unchecked against measurements", "r²SCAN+rVV10": -0.52, "rev-vdW-DF2": -0.4, "RPBE-D3": -0.33, "HSE06-D3": -0.4, "ωB97M-V": -0.53}, {"member": "C4F8", "note": "0.6 per nm²; no bond to the surface, reaching below the outermost atoms; its class is unchecked against measurements; its own record has a doubt", "r²SCAN+rVV10": -0.35, "rev-vdW-DF2": -0.2, "RPBE-D3": -0.03, "HSE06-D3": -0.14, "ωB97M-V": -0.38}], "agreement": {"margin": 0.05, "all methods": {"on_each_member's_sign": {"agree": 2, "disagree": 0, "too_close_to_tell": 1}, "on_each_pair's_order": {"agree": 2, "disagree": 1}}, "rev-vdW-DF2 against r²SCAN+rVV10": {"on_each_member's_sign": {"agree": 3, "disagree": 0}, "on_each_pair's_order": {"agree": 2, "disagree": 0, "too_close_to_tell": 1}, "mean_difference": 0.127, "mean_absolute_difference_as_percent_of_the_mean_size": 32.2, "mean_absolute_difference_in_changes_between_members_as_percent_of_their_mean_size": 19.0}, "RPBE-D3 against r²SCAN+rVV10": {"on_each_member's_sign": {"agree": 2, "disagree": 0, "too_close_to_tell": 1}, "on_each_pair's_order": {"agree": 2, "disagree": 0, "too_close_to_tell": 1}, "mean_difference": 0.237, "mean_absolute_difference_as_percent_of_the_mean_size": 60.2, "mean_absolute_difference_in_changes_between_members_as_percent_of_their_mean_size": 61.9}, "HSE06-D3 against r²SCAN+rVV10": {"on_each_member's_sign": {"agree": 3, "disagree": 0}, "on_each_pair's_order": {"agree": 2, "disagree": 0, "too_close_to_tell": 1}, "mean_difference": 0.157, "mean_absolute_difference_as_percent_of_the_mean_size": 39.8, "mean_absolute_difference_in_changes_between_members_as_percent_of_their_mean_size": 42.9}, "ωB97M-V against r²SCAN+rVV10": {"on_each_member's_sign": {"agree": 3, "disagree": 0}, "on_each_pair's_order": {"agree": 2, "disagree": 0, "too_close_to_tell": 1}, "mean_difference": -0.00667, "mean_absolute_difference_as_percent_of_the_mean_size": 5.1, "mean_absolute_difference_in_changes_between_members_as_percent_of_their_mean_size": 23.8}}}]}